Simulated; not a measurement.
{"series": "Single impacts of Cl at 5 eV on a rearranged form of amorphous Si₃N₄ with NH₂ and NH, along the normal", "what_changes": "the aim", "about": "These values are gathered from the members' own records, and the series may have further members that aren't given here. A pair of members is compared in the methods that have both. The methods disagree on it if two put it in opposite orders, each by more than any stated margin, and it's otherwise too close to tell if one is within that margin. Signs are counted likewise. A percentage is null where the mean size is within the margin. Agreement between methods doesn't show that they're right.", "quantities": [{"quantity": "the share of its energy that the projectile takes away, in %", "methods_and_checks": ["Each value is from one trajectory of a neutral atom into a slab at rest, by Born–Oppenheimer dynamics in VASP in the functional that is named. It hasn't been checked against measurements. The periodic cells are small, which can change what leaves and the damage. Such cells were tested against much larger ones with Ar, on a learned potential. Where either cell lost an atom off its top, both lost as many in about 70%. The counts of broken bonds differed by 28% of their mean. Bonds are judged by distance."], "members": [{"member": "a point 0.1 Å from the highest Si atom", "note": "In r²SCAN: The Cl stays, and once relaxed lies 0.1 Å beneath the host's top, bonded to 1 Si (2.10 Å). Nothing leaves within 309 fs. Once relaxed, atoms of the slab that have moved by over 1 Å: 2 N and 4 H (the deepest began 2.6 Å beneath the host's top). The furthest move is 1.88 Å. Bonds between its remaining atoms that are broken: 1 Si–N. New ones: none. Its own record lists a doubt.", "r²SCAN": 0.0}, {"member": "point 1 of an evenly scattered sequence", "note": "In r²SCAN: The Cl is reflected, but lacks 0.43 eV along the normal to get away, and so would fall back and probably bond, which wasn't followed. Nothing else leaves within 375 fs. No bond is left broken or new. Its own record lists a doubt.", "r²SCAN": 0.0}]}, {"quantity": "the projectile's greatest depth beneath the host's highest atom, in Å", "methods_and_checks": ["Each value is from one trajectory of a neutral atom into a slab at rest, by Born–Oppenheimer dynamics in VASP in the functional that is named. It hasn't been checked against measurements."], "members": [{"member": "a point 0.1 Å from the highest Si atom", "note": "Its own record lists a doubt.", "r²SCAN": 0.39}, {"member": "point 1 of an evenly scattered sequence", "note": "Its own record lists a doubt.", "r²SCAN": 3.35}]}, {"quantity": "the greatest kinetic energy of any of the slab's atoms, in eV", "methods_and_checks": ["Each value is from one trajectory of a neutral atom into a slab at rest, by Born–Oppenheimer dynamics in VASP in the functional that is named. It hasn't been checked against measurements."], "members": [{"member": "a point 0.1 Å from the highest Si atom", "note": "Its own record lists a doubt.", "r²SCAN": 1.79}, {"member": "point 1 of an evenly scattered sequence", "note": "Its own record lists a doubt.", "r²SCAN": 0.32}]}, {"quantity": "the potential energy at the step with the greatest force on the projectile, in eV", "methods_and_checks": ["Single points in VASP on structures from one r²SCAN trajectory for each member, counted from the slab at rest and the projectile far away. All the methods share those structures, and what an impact leaves is partly chance, so their agreement doesn't make a jump between members a trend. No such energy has been checked against a measurement."], "members": [{"member": "a point 0.1 Å from the highest Si atom", "note": "Its own record lists a doubt.", "r²SCAN": 2.86, "r²SCAN+rVV10": 2.65, "PBEsol": 2.18, "RPBE": 3.56}, {"member": "point 1 of an evenly scattered sequence", "note": "Its own record lists a doubt.", "r²SCAN": 2.47, "r²SCAN+rVV10": 2.23, "PBEsol": 1.79, "RPBE": 3.0}], "agreement": {"margin": 0.2, "all methods": {"on_each_member's_sign": {"agree": 2, "disagree": 0}, "on_each_pair's_order": {"agree": 1, "disagree": 0}}, "r²SCAN+rVV10 against r²SCAN": {"on_each_member's_sign": {"agree": 2, "disagree": 0}, "on_each_pair's_order": {"agree": 1, "disagree": 0}, "mean_difference": -0.225, "mean_absolute_difference_as_percent_of_the_mean_size": 8.4, "mean_absolute_difference_in_changes_between_members_as_percent_of_their_mean_size": 7.7}, "PBEsol against r²SCAN": {"on_each_member's_sign": {"agree": 2, "disagree": 0}, "on_each_pair's_order": {"agree": 1, "disagree": 0}, "mean_difference": -0.68, "mean_absolute_difference_as_percent_of_the_mean_size": 25.5, "mean_absolute_difference_in_changes_between_members_as_percent_of_their_mean_size": 0.0}, "RPBE against r²SCAN": {"on_each_member's_sign": {"agree": 2, "disagree": 0}, "on_each_pair's_order": {"agree": 1, "disagree": 0}, "mean_difference": 0.615, "mean_absolute_difference_as_percent_of_the_mean_size": 23.1, "mean_absolute_difference_in_changes_between_members_as_percent_of_their_mean_size": 43.6}}}]}